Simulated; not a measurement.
{"series": "The size of Cr on a site of Si in crystals with a gap, at the charge -2", "what_changes": "the host", "about": "These values are gathered from the members' own records, and the series may have further members that aren't given here. A pair of members is compared in the methods that have both. The methods disagree on it if two put it in opposite orders, each by more than any stated margin, and it's otherwise too close to tell if one is within that margin. Signs are counted likewise. A percentage is null where the mean size is within the margin. Agreement between methods doesn't show that they're right.", "quantities": [{"quantity": "the relaxation volume with the Fermi level tied to the valence band's edge, in Å³", "methods_and_checks": ["Plane-wave PAW DFT, from supercells' stresses, with each method on its own lattice. Against measurements, and as a share of their mean size, HSE06 missed the volumes of 12 dopants in Si, Ge, GaAs and diamond by 20% on average, the pressure shifts of 16 levels in Si, Ge, GaAs and InP by 19%, and the traceless dipoles of 6 defects in Si and diamond by 26%, with every clear sign right. Most of those levels' shifts are largely the band's own. No other host was checked, and so no oxide or nitride."], "members": [{"member": "orthorhombic Si2N2O", "HSE06": 15.7, "DD-r²SCAN": 16.1, "r²SCAN": 16.3}, {"member": "β-Si3N4", "HSE06": 11.4, "DD-r²SCAN": 11.6, "r²SCAN": 11.4}], "agreement": {"margin": 0.7, "all methods": {"on_each_member's_sign": {"agree": 2, "disagree": 0}, "on_each_pair's_order": {"agree": 1, "disagree": 0}}, "DD-r²SCAN against HSE06": {"on_each_member's_sign": {"agree": 2, "disagree": 0}, "on_each_pair's_order": {"agree": 1, "disagree": 0}, "mean_difference": 0.3, "mean_absolute_difference_as_percent_of_the_mean_size": 2.2, "mean_absolute_difference_in_changes_between_members_as_percent_of_their_mean_size": 4.7}, "r²SCAN against HSE06": {"on_each_member's_sign": {"agree": 2, "disagree": 0}, "on_each_pair's_order": {"agree": 1, "disagree": 0}, "mean_difference": 0.3, "mean_absolute_difference_as_percent_of_the_mean_size": 2.2, "mean_absolute_difference_in_changes_between_members_as_percent_of_their_mean_size": 14.0}}}]}